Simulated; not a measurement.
{"material": "Pnma MoGe₂(001) on Pnma BaCO₃(001)", "family": "metals on semiconductors and insulators", "design": {"substrate": "BaCO3", "film": "MoGe2", "fit": 1}, "method": "One abrupt interface between two stoichiometric slabs in vacuum, at 0 K, with the film strained to the substrate. Indices are on the axes of each space group's standard setting. Each crystal was relaxed beforehand in r²SCAN+rVV10 in VASP. The learned potential PET-MAD ranked its faces and endings, and with D3 chose the arrangement, and but for magnetic metals and some other magnets set the film's thinning and inner displacements and each slab's far face, which DFT holds as they are. r²SCAN+rVV10 in our DFT code (PAW, 480 eV, dipole correction) relaxed up to 6 Å on each side of the interface, and the same atoms of each slab alone, for up to three pairs of endings. The values are those of the pair with the highest work of separation less the cost of its two cuts, which is the potential's less what the bare slabs gain in DFT. Band edges are those of the unstrained bulk crystals in HSE06, plus any spin–orbit shift from r²SCAN in VASP, lined up by the atoms' potentials in each slab's middle, and followed to the interface along any field there.", "check_against_measurements": {"summary": "The barriers were compared with published measurements on 249 pairs, whatever face was measured and with a pair's two barriers related by its measured gap, and were 0.45 eV off for electrons and 0.53 for holes (root mean square), with the largest misses on wide gaps. Their differences between two substrates under one metal beat predicting none, though for electrons only narrowly without the gaps of over 5 eV, but those between two metals on one substrate didn't: they were 0.44 eV off against 0.38, though 70% of those measured at 0.2 eV or more had the right sign. The works were compared with those of 62 pairs, mostly from liquid drops on ceramics or glass and then raised by 28% (the median by which the solid metals' calculated surface energies exceed their liquids' measured surface tensions), and were 0.76 J/m² too high on average, most of all on nitrides, SiC and diamond, and their differences were worse than predicting none (1.04 against 0.54 J/m²). The dipole is unchecked. Where two metals' barriers were calculated to differ by 0.65 eV or more, the measured difference was typically a third of that, so a ranking of metals is the calculation's, and may not hold in real contacts. The 25 electron barriers that were calculated at 0.6 eV or less, with 1.5 eV or more for holes, were 0.5 eV too low on average. About a fifth of the library was added after this comparison: most of its magnets, ordered alloys and semimetals, every crystal of over 24 atoms, and those with Pr, Nd or a noble gas. Eleven electron barriers with those metals, seven of them Cr's, were then 0.77 eV off, or 0.43 without Cr on BN, which was 2.2 eV too low. Three more were stopped unfinished.", "properties": {"electron barrier": {"bar": "missed, with an error in a change of substrate of 0.63 eV, against a bar of 0.40 and 1.31 for predicting no change", "least_change_taken_as_resolved": "0.65 eV"}, "hole barrier": {"bar": "missed, with an error in a change of substrate of 0.80 eV, against a bar of 0.40 and 1.71 for predicting no change", "least_change_taken_as_resolved": "0.8 eV"}}, "failed": {"a barrier's change between two metals on one substrate": "an error of 0.44 eV, against a bar of 0.40 and 0.38 for predicting no change", "work of separation": "an error in a change of 1.04 J/m², against a bar of 0.45 and 0.54 for predicting no change"}}, "known_limit": "Against measurements of liquid metals on crystals with a gap, this method's works of separation did worse than predicting no change. They are those of ideal, clean faces, and can be many times the measured ones, above all on diamond, SiC and nitrides.", "warnings": ["Nothing tests how far the two crystals would react in time, or whether this interface could be grown. Other faces, endings or oxygen contents can give very different values."], "caution": "Some of these results are doubtful; see the notes after them.", "substrate": {"formula": "BaCO3", "space_group": "Pnma", "lattice_lengths_A": [6.271, 5.323, 8.919], "face": "(001)", "cells_in_the_ending": 1, "outer_planes_before_relaxing": "BaO, O₂ at 0.9 Å, C₂ at 1.5 Å, O₂ at 2.1 Å", "on_the_relaxed_bare_face": "each element's outermost atom lies at a depth of 0.0 Å for O, 0.1 Å for Ba and 1.3 Å for C", "hse06_gap_eV": 6.26, "r2scan_rvv10_gap_without_spin_orbit_coupling_eV": 4.91, "spin_orbit_coupling_included": true, "bare_ionisation_energy_eV": 5.48, "bare_electron_affinity_eV": -0.79}, "film": {"formula": "MoGe2", "space_group": "Pnma", "lattice_lengths_A": [6.334, 3.451, 8.56], "face": "(001)", "cells_in_the_ending": 1, "outer_planes_before_relaxing": "Ge, Mo at 0.3 Å, Mo at 1.7 Å, Ge at 2.0 Å", "on_the_relaxed_bare_face": "each element's outermost atom lies at a depth of 0.0 Å for Ge and 0.2 Å for Mo", "note": "The lattice lengths are the unstrained crystal's, and the bare levels the strained film's.", "bare_work_function_eV": 4.33}, "fit": "3 cells of MoGe₂(001) on 2 of BaCO₃(001), with [100] along [100], in 66.8 Å² and 154 atoms; the film is strained by +2.8% and −1.0% in the plane and −0.3% along its normal", "values": {"electron_barrier_eV": 1.68, "hole_barrier_eV": 4.59, "work_of_separation_J_per_m2": 0.72, "shortest_distance_across_A": 2.17, "interface_dipole_eV": 3.44}, "standard_errors": {}, "definitions": {"electron_barrier_eV": "The substrate's conduction edge less the Fermi level.", "hole_barrier_eV": "The Fermi level less the substrate's valence edge.", "work_of_separation_J_per_m2": "The energy to part the interface into two relaxed slabs, with the film still strained.", "shortest_distance_across_A": "The shortest distance between an atom of the substrate and one of the film.", "interface_dipole_eV": "How far joining raises the film's levels against the substrate's, from where a common vacuum level puts them."}, "search": ["the learned potential PET-MAD, with D3's dispersion, relaxed 32 placings of 2 pairs of endings, and has a work of separation of 0.89 J/m² for this one", "BaCO₃ ends, before relaxing and in one cell of its face, in BaO, O₂ at 0.9 Å, C₂ at 1.5 Å, O₂ at 2.1 Å", "MoGe₂ ends, before relaxing and in one cell of its face, in Ge, Mo at 0.3 Å, Mo at 1.7 Å, Ge at 2.0 Å"], "other_endings": ["in the same DFT with MoGe₂ ending in Ge, Ge at 0.7 Å, Ge at 1.5 Å, Mo at 1.8 Å, which ranks 0.33 J/m² behind: electron barrier 3.63 eV, hole barrier 2.63 eV, dipole +2.27 eV and work of separation 0.45 J/m², with a bare work function of 5.12 eV for MoGe₂ and Ge–O nearest across (its joined cell's furthest atom, of O, moved 1.54 Å; less sure, for a rearranged joined cell and a rearranged bare slab)"], "bonding": "shortest distance across 2.17 Å (Mo–O, the film's atom first); contacts within 1.17 times their covalent radii and 0.7 Å of both atoms' shortest: Mo–O 4.5 per nm² at 2.17–2.30 Å, Ge–Ba 4.5 per nm² at 3.19–3.91 Å, Mo–Ba 1.5 per nm² at 3.77 Å", "structure": {"cell_A": [[0.0, 6.271, 0.0], [-10.646, 0.0, 0.0], [0.0, 0.0, 48.0]], "symbols": "Ba O O O C C O O O Ba Ba O O O C C O O O Ba Ba O O O C C O O O Ba Ba O O O C C O O O Ba Ba O O O C C O O O Ba Ba O O O C C O O O Ba Ba O O O C C O O O Ba Ba O O O C C O O O Ba Ba O O O C C O O O Ba Ba O O O C C O O O Ba Ge Ge Ge Mo Mo Ge Ge Ge Ge Mo Mo Ge Ge Ge Ge Mo Mo Ge Ge Ge Ge Mo Mo Ge Ge Ge Ge Mo Mo Ge Ge Ge Ge Mo Mo Ge Ge Ge Ge Mo Mo Ge Ge Ge Ge Mo Mo Ge Ge Ge Ge Mo Mo Ge", "substrate_atoms": 100, "positions_from_the_learned_potential_A": [[-3.99, 1.69, 6.73], [-1.33, 0.77, 6.64], [-0.21, 3.61, 7.51], [-2.46, 3.62, 7.5], [-1.33, 0.59, 7.9], [-1.33, 3.67, 8.12], [-0.22, 0.53, 8.56], [-2.44, 0.54, 8.56], [-1.33, 3.78, 9.42], [-3.99, 4.75, 9.54], [-1.33, 1.55, 11.0], [-3.99, 2.55, 11.16], [-5.11, 5.74, 11.9], [-2.87, 5.74, 11.9], [-3.99, 2.61, 12.44], [-3.99, 5.74, 12.55], [-5.11, 2.61, 13.09], [-2.87, 2.61, 13.09], [-3.99, 5.69, 13.84], [-1.33, 4.68, 13.98], [-3.99, 1.59, 15.47], [-1.33, 0.58, 15.61], [-0.21, 3.66, 16.36], [-2.45, 3.66, 16.36], [-1.33, 0.53, 16.9], [-1.33, 3.66, 17.01], [-0.21, 0.53, 17.55], [-2.45, 0.53, 17.55], [-1.33, 3.71, 18.3], [-3.99, 4.73, 18.44], [-1.33, 1.54, 19.93], [-3.99, 2.56, 20.07], [-5.11, 5.74, 20.82], [-2.87, 5.74, 20.82], [-3.99, 2.61, 21.36], [-3.99, 5.74, 21.47], [-5.11, 2.61, 22.01], [-2.87, 2.61, 22.01], [-3.98, 5.73, 22.77], [-1.32, 4.68, 22.76], [-3.81, 1.64, 24.35], [-1.29, 0.62, 25.48], [-0.11, 3.8, 25.11], [-2.33, 3.71, 25.14], [-1.32, 0.69, 26.76], [-1.21, 3.87, 25.77], [-0.2, 0.72, 27.43], [-2.47, 0.72, 27.38], [-1.21, 4.15, 27.01], [-3.92, 4.74, 27.09], [-9.31, 1.69, 6.73], [-6.66, 0.77, 6.64], [-5.53, 3.61, 7.51], [-7.78, 3.62, 7.5], [-6.65, 0.59, 7.9], [-6.66, 3.67, 8.12], [-5.54, 0.53, 8.56], [-7.77, 0.54, 8.56], [-6.66, 3.78, 9.42], [-9.32, 4.75, 9.54], [-6.65, 1.55, 11.0], [-9.32, 2.55, 11.16], [-10.44, 5.74, 11.9], [-8.19, 5.74, 11.9], [-9.31, 2.61, 12.44], [-9.31, 5.74, 12.55], [-10.44, 2.61, 13.09], [-8.19, 2.61, 13.09], [-9.31, 5.69, 13.84], [-6.65, 4.68, 13.98], [-9.31, 1.59, 15.47], [-6.65, 0.58, 15.61], [-5.53, 3.66, 16.36], [-7.77, 3.66, 16.36], [-6.65, 0.53, 16.9], [-6.65, 3.66, 17.01], [-5.53, 0.53, 17.55], [-7.77, 0.53, 17.55], [-6.65, 3.71, 18.3], [-9.31, 4.73, 18.44], [-6.65, 1.54, 19.93], [-9.31, 2.56, 20.07], [-10.44, 5.74, 20.82], [-8.19, 5.74, 20.82], [-9.31, 2.61, 21.36], [-9.31, 5.74, 21.47], [-10.44, 2.61, 22.01], [-8.19, 2.61, 22.01], [-9.33, 5.72, 22.76], [-6.67, 4.69, 22.9], [-9.43, 1.62, 24.34], [-7.45, 0.06, 25.26], [-5.46, 3.52, 25.11], [-7.68, 3.33, 25.19], [-6.65, 0.34, 26.23], [-6.56, 3.56, 25.79], [-5.4, 0.43, 26.04], [-7.17, 0.5, 27.41], [-6.54, 3.9, 27.01], [-9.13, 4.87, 27.08], [-1.46, 3.44, 41.36], [-3.23, 1.83, 40.62], [-1.46, 5.98, 39.56], [-3.24, 4.13, 39.32], [-3.24, 1.03, 38.1], [-1.46, 3.02, 37.73], [-3.24, 4.88, 36.89], [-1.46, 0.33, 36.27], [-3.24, 2.2, 35.46], [-1.47, 4.17, 35.11], [-1.47, 1.03, 33.81], [-3.25, 5.32, 33.38], [-1.49, 3.42, 32.65], [-3.26, 1.64, 31.96], [-1.45, 6.16, 30.95], [-3.25, 4.13, 30.83], [-3.1, 1.2, 29.45], [-1.44, 3.08, 29.4], [-5.01, 3.44, 41.36], [-6.78, 1.83, 40.62], [-5.01, 5.98, 39.56], [-6.79, 4.13, 39.32], [-6.79, 1.03, 38.1], [-5.01, 3.02, 37.73], [-6.79, 4.88, 36.89], [-5.01, 0.33, 36.27], [-6.79, 2.2, 35.46], [-5.02, 4.17, 35.11], [-5.01, 1.03, 33.83], [-6.78, 5.32, 33.38], [-5.02, 3.42, 32.63], [-6.76, 1.61, 31.96], [-4.97, 6.0, 30.43], [-6.81, 4.09, 30.84], [-6.84, 1.06, 29.42], [-5.03, 2.77, 29.47], [-8.56, 3.44, 41.36], [-10.33, 1.83, 40.62], [-8.56, 5.98, 39.56], [-10.34, 4.13, 39.32], [-10.34, 1.03, 38.1], [-8.56, 3.02, 37.73], [-10.34, 4.88, 36.89], [-8.56, 0.33, 36.27], [-10.34, 2.2, 35.46], [-8.56, 4.17, 35.11], [-8.57, 1.02, 33.82], [-10.34, 5.31, 33.4], [-8.53, 3.4, 32.66], [-10.34, 1.7, 32.0], [-8.61, 6.14, 30.87], [-10.32, 4.14, 30.88], [-10.41, 1.22, 29.49], [-8.58, 2.87, 29.48]], "relaxed_positions_A": [[-3.99, 1.69, 6.73], [-1.33, 0.77, 6.64], [-0.21, 3.61, 7.51], [-2.46, 3.62, 7.5], [-1.33, 0.59, 7.9], [-1.33, 3.67, 8.12], [-0.22, 0.53, 8.56], [-2.44, 0.54, 8.56], [-1.33, 3.78, 9.42], [-3.99, 4.75, 9.54], [-1.33, 1.55, 11.0], [-3.99, 2.55, 11.16], [-5.11, 5.74, 11.9], [-2.87, 5.74, 11.9], [-3.99, 2.61, 12.44], [-3.99, 5.74, 12.55], [-5.11, 2.61, 13.09], [-2.87, 2.61, 13.09], [-3.99, 5.69, 13.84], [-1.33, 4.68, 13.98], [-3.99, 1.59, 15.47], [-1.33, 0.58, 15.61], [-0.21, 3.66, 16.36], [-2.45, 3.66, 16.36], [-1.33, 0.53, 16.9], [-1.33, 3.66, 17.01], [-0.21, 0.53, 17.55], [-2.45, 0.53, 17.55], [-1.33, 3.71, 18.3], [-3.99, 4.73, 18.44], [-1.33, 1.54, 19.93], [-3.99, 2.56, 20.07], [-5.11, 5.74, 20.82], [-2.87, 5.74, 20.82], [-3.99, 2.61, 21.36], [-3.99, 5.74, 21.47], [-5.11, 2.61, 22.01], [-2.87, 2.61, 22.01], [-3.98, 5.72, 22.76], [-1.32, 4.71, 22.85], [-3.77, 1.62, 24.44], [-1.3, 0.55, 25.31], [-0.15, 3.77, 25.13], [-2.38, 3.73, 25.15], [-1.31, 0.63, 26.61], [-1.26, 3.89, 25.79], [-0.18, 0.69, 27.24], [-2.44, 0.68, 27.22], [-1.25, 4.2, 27.01], [-4.02, 4.78, 27.18], [-9.31, 1.69, 6.73], [-6.66, 0.77, 6.64], [-5.53, 3.61, 7.51], [-7.78, 3.62, 7.5], [-6.65, 0.59, 7.9], [-6.66, 3.67, 8.12], [-5.54, 0.53, 8.56], [-7.77, 0.54, 8.56], [-6.66, 3.78, 9.42], [-9.32, 4.75, 9.54], [-6.65, 1.55, 11.0], [-9.32, 2.55, 11.16], [-10.44, 5.74, 11.9], [-8.19, 5.74, 11.9], [-9.31, 2.61, 12.44], [-9.31, 5.74, 12.55], [-10.44, 2.61, 13.09], [-8.19, 2.61, 13.09], [-9.31, 5.69, 13.84], [-6.65, 4.68, 13.98], [-9.31, 1.59, 15.47], [-6.65, 0.58, 15.61], [-5.53, 3.66, 16.36], [-7.77, 3.66, 16.36], [-6.65, 0.53, 16.9], [-6.65, 3.66, 17.01], [-5.53, 0.53, 17.55], [-7.77, 0.53, 17.55], [-6.65, 3.71, 18.3], [-9.31, 4.73, 18.44], [-6.65, 1.54, 19.93], [-9.31, 2.56, 20.07], [-10.44, 5.74, 20.82], [-8.19, 5.74, 20.82], [-9.31, 2.61, 21.36], [-9.31, 5.74, 21.47], [-10.44, 2.61, 22.01], [-8.19, 2.61, 22.01], [-9.33, 5.71, 22.76], [-6.67, 4.69, 22.97], [-9.47, 1.58, 24.44], [-7.52, -0.02, 25.2], [-5.45, 3.48, 25.1], [-7.67, 3.24, 25.14], [-6.69, 0.26, 26.15], [-6.57, 3.51, 25.76], [-5.44, 0.35, 25.9], [-7.16, 0.4, 27.34], [-6.58, 3.88, 26.97], [-9.14, 4.83, 27.15], [-1.39, 3.36, 41.27], [-3.17, 1.75, 40.53], [-1.4, 5.9, 39.47], [-3.17, 4.05, 39.23], [-3.17, 0.95, 38.01], [-1.4, 2.94, 37.64], [-3.17, 4.8, 36.8], [-1.4, 0.25, 36.17], [-3.17, 2.12, 35.36], [-1.4, 4.09, 35.02], [-1.4, 0.95, 33.72], [-3.18, 5.25, 33.31], [-1.41, 3.36, 32.58], [-3.19, 1.61, 31.9], [-1.4, 6.1, 31.01], [-3.16, 4.08, 30.79], [-2.97, 1.15, 29.41], [-1.38, 3.09, 29.28], [-4.94, 3.36, 41.27], [-6.72, 1.75, 40.53], [-4.95, 5.9, 39.47], [-6.72, 4.05, 39.23], [-6.72, 0.95, 38.01], [-4.95, 2.94, 37.64], [-6.72, 4.8, 36.8], [-4.95, 0.25, 36.17], [-6.72, 2.12, 35.36], [-4.95, 4.09, 35.02], [-4.95, 0.95, 33.72], [-6.72, 5.25, 33.3], [-4.97, 3.35, 32.56], [-6.71, 1.53, 31.89], [-4.9, 6.06, 30.77], [-6.72, 4.02, 30.72], [-6.75, 1.0, 29.39], [-4.93, 2.68, 29.45], [-8.49, 3.36, 41.27], [-10.26, 1.75, 40.53], [-8.5, 5.9, 39.47], [-10.27, 4.05, 39.23], [-10.27, 0.95, 38.01], [-8.49, 2.94, 37.64], [-10.27, 4.8, 36.8], [-8.5, 0.25, 36.17], [-10.27, 2.12, 35.36], [-8.5, 4.09, 35.02], [-8.49, 0.95, 33.71], [-10.27, 5.25, 33.32], [-8.47, 3.35, 32.56], [-10.27, 1.63, 31.92], [-8.55, 6.06, 30.86], [-10.28, 4.09, 30.81], [-10.43, 1.15, 29.45], [-8.53, 2.73, 29.47]], "largest_force_eV_per_A": 0.078}, "notes_on_the_results": {"warnings": ["The joined cell has rearranged, moving an atom of O in BaCO₃ by 1.3 Å, and another search could end elsewhere.", "Alone, the slab of MoGe₂ has rearranged, moving an atom of Ge by 1.4 Å. Its bare levels are that slab's, and the work is measured against it."]}, "run_times": ["structure search with the learned potential PET-MAD and D3 (154 atoms): 360 s on 16 vCPUs (AMD EPYC).", "r²SCAN+rVV10 potentials and edges of a bulk crystal in our DFT code (20 atoms): 6 s on 16 vCPUs (AMD EPYC).", "HSE06 band edges of a bulk crystal in our DFT code (20 atoms): 8 s on 16 vCPUs (AMD EPYC).", "r²SCAN+rVV10 relaxation of a slab in our DFT code (154 atoms): 2,725 s on 16 vCPUs (Intel Xeon).", "r²SCAN+rVV10 single point of a slab in our DFT code, 2 runs (154 atoms): 213 to 233 s each on 60 vCPUs (AMD EPYC, Intel Xeon).", "r²SCAN+rVV10 relaxation of a slab in our DFT code, 4 runs (54 to 154 atoms): 106 to 859 s each on 16 vCPUs (AMD EPYC, Intel Xeon).", "r²SCAN+rVV10 single point of a slab in our DFT code, 3 runs (54 to 100 atoms): 85 to 146 s each on 16 vCPUs (Intel Xeon)."]}